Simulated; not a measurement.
{"material": "Fd-3m MgIn₂S₄(100) on Fm-3m HgF₂(100)", "family": "junctions of semiconductors and insulators", "design": {"substrate": "HgF2", "film": "MgIn2S4", "fit": 1}, "method": "One abrupt interface between two stoichiometric slabs in vacuum, at 0 K, with the film strained to the substrate. Indices are on the axes of each space group's standard setting. Each crystal was relaxed beforehand in r²SCAN+rVV10 in VASP. The learned potential PET-MAD ranked its faces and endings, and with D3 chose the arrangement, and but for magnetic metals and some other magnets set the film's thinning and inner displacements and each slab's far face, which DFT holds as they are. r²SCAN+rVV10 in our DFT code (PAW, 480 eV, dipole correction) relaxed up to 6 Å on each side of the interface, and the same atoms of each slab alone, for up to three pairs of endings. The values are those of the pair with the highest work of separation less the cost of its two cuts, which is the potential's less what the bare slabs gain in DFT. Band edges are those of the unstrained bulk crystals in HSE06, plus any spin–orbit shift from r²SCAN in VASP, lined up by the atoms' potentials in each slab's middle, and followed to the interface along any field there.", "check_against_measurements": {"summary": "The valence offsets were compared with published measurements on 103 pairs, whatever face was measured, and the conduction offsets on 40, many of them derived from measured gaps. They were 0.91 and 0.93 eV off (root mean square). Half of the valence offsets were within 0.38 eV, but 19 missed by over 1 eV, and the worst by 3.9 eV. Sorted afterwards, those with a face that is said to be made neutral by a partly filled plane, or with a warning of a field, did no better than predicting no change, and those with a gap of over 6 eV were about 1.2 eV off. The work and the dipole are unchecked. About a fifth of the library was added after this comparison: most of its magnets, ordered alloys and semimetals, every crystal of over 24 atoms, and those with Pr, Nd or a noble gas.", "properties": {"valence offset": {"bar": "missed, with a mean error in a change of 0.92 eV, against a bar of 0.35 and 1.76 for predicting no change", "least_change_taken_as_resolved": "0.95 eV"}, "conduction offset": {"bar": "missed, with a mean error in a change of 0.70 eV, against a bar of 0.35 and 1.42 for predicting no change", "least_change_taken_as_resolved": "0.95 eV"}}}, "known_limit": "Our DFT code often warns that a k-mesh, which is shifted off Γ, lacks the crystal's symmetry. For 107 bulk crystals with that warning, the HSE06 gaps were within 0.1 eV of VASP's. Its effect on the slabs is untested.", "warnings": ["Nothing tests how far the two crystals would react in time, or whether this interface could be grown. Other faces, endings or oxygen contents can give very different values."], "caution": "Some of these results are doubtful; see the notes after them.", "substrate": {"formula": "HgF2", "space_group": "Fm-3m", "lattice_lengths_A": [5.54, 5.54, 5.54], "face": "(100)", "cells_in_the_ending": 1, "outer_planes_before_relaxing": "F, Hg at 1.4 Å, F₂ at 2.8 Å (the cut goes through a plane of F₂, and leaves it partly filled, with F)", "on_the_relaxed_bare_face": "each element's outermost atom lies at a depth of 0.0 Å for F and 1.1 Å for Hg", "hse06_gap_eV": 2.48, "r2scan_rvv10_gap_without_spin_orbit_coupling_eV": 1.44, "spin_orbit_coupling_included": true, "bare_ionisation_energy_eV": 9.59, "bare_electron_affinity_eV": 7.1}, "film": {"formula": "MgIn2S4", "space_group": "Fd-3m", "lattice_lengths_A": [10.764, 10.764, 10.764], "face": "(100)", "cells_in_the_ending": 1, "outer_planes_before_relaxing": "InS₂, Mg at 1.4 Å, In₂S₄ at 2.8 Å (the cut goes through a plane of In₂S₄, and leaves it partly filled, with InS₂)", "on_the_relaxed_bare_face": "each element's outermost atom lies at a depth of 0.0 Å for S, 0.7 Å for In and 2.0 Å for Mg", "note": "The lattice lengths are the unstrained crystal's, and the bare levels the strained film's.", "hse06_gap_eV": 2.73, "r2scan_rvv10_gap_without_spin_orbit_coupling_eV": 2.16, "spin_orbit_coupling_included": true, "bare_ionisation_energy_eV": 7.55, "bare_electron_affinity_eV": 4.82}, "fit": "1 cell of MgIn₂S₄(100) on 4 of HgF₂(100), with [01-1] along [011], in 61.4 Å² and 145 atoms; the film is strained by +2.9% and +2.9% in the plane and −4.1% along its normal", "values": {"valence_offset_eV": 1.89, "conduction_offset_eV": 2.13, "work_of_separation_J_per_m2": 1.96, "shortest_distance_across_A": 1.88, "interface_dipole_eV": -0.15, "alignment": "staggered (type II), with the lower conduction edge in HgF₂ and the higher valence edge in MgIn₂S₄"}, "standard_errors": {"valence_offset_eV": 0.2, "conduction_offset_eV": 0.2, "interface_dipole_eV": 0.2}, "definitions": {"valence_offset_eV": "The film's valence edge less the substrate's.", "conduction_offset_eV": "The film's conduction edge less the substrate's.", "work_of_separation_J_per_m2": "The energy to part the interface into two relaxed slabs, with the film still strained.", "shortest_distance_across_A": "The shortest distance between an atom of the substrate and one of the film.", "interface_dipole_eV": "How far joining raises the film's levels against the substrate's, from where a common vacuum level puts them.", "standard_errors": "Rough allowances for tied endings, a field in a slab, charge in r²SCAN's bands or a semimetal's gap on the k-mesh. They aren't statistical, and leave out the method's own error."}, "search": ["the learned potential PET-MAD, with D3's dispersion, relaxed 32 placings, and has a work of separation of 1.97 J/m² for this one", "HgF₂ ends, before relaxing and in one cell of its face, in F, Hg at 1.4 Å, F₂ at 2.8 Å (the cut goes through a plane of F₂, and leaves it partly filled, with F)", "MgIn₂S₄ ends, before relaxing and in one cell of its face, in InS₂, Mg at 1.4 Å, In₂S₄ at 2.8 Å (the cut goes through a plane of In₂S₄, and leaves it partly filled, with InS₂)"], "other_endings": [], "bonding": "shortest distance across 1.88 Å (Mg–F, the film's atom first); contacts within 1.17 times their covalent radii and 0.7 Å of both atoms' shortest: Mg–F 3.3 per nm² at 1.88–1.94 Å, In–F 4.9 per nm² at 2.07–2.10 Å, S–Hg 4.9 per nm² at 2.32–2.49 Å", "structure": {"cell_A": [[7.835, 0.0, 0.0], [0.0, 7.835, 0.0], [0.0, 0.0, 56.0]], "symbols": "F Hg F F Hg F F Hg F F Hg F F Hg F F Hg F F Hg F F Hg F F Hg F F Hg F F Hg F F Hg F F Hg F F Hg F F Hg F F Hg F F Hg F F Hg F F Hg F F Hg F F Hg F F Hg F F Hg F F Hg F F Hg F F Hg F F Hg F F Hg F F Hg F F Hg F F Hg F F Hg F S In S Mg S S In In S S Mg S S In In S S Mg S S In In S S Mg S S In In S S Mg S S In In S S Mg S S In In S S Mg S In S", "substrate_atoms": 96, "positions_from_the_learned_potential_A": [[1.94, 0.51, 7.39], [1.95, 2.24, 8.52], [7.83, 1.93, 9.94], [1.95, 7.74, 9.99], [7.83, 7.83, 11.35], [1.96, -0.0, 12.73], [-0.0, 1.96, 12.73], [1.96, 1.96, 14.11], [0.0, 1.96, 15.5], [1.96, -0.0, 15.5], [0.0, 0.0, 16.88], [1.96, -0.0, 18.27], [-0.0, 1.96, 18.27], [1.96, 1.96, 19.65], [-0.0, 1.96, 21.04], [1.96, -0.0, 21.04], [0.0, 0.0, 22.42], [1.94, 0.02, 24.03], [0.02, 1.96, 23.83], [1.98, 2.0, 25.21], [0.13, 1.9, 26.69], [1.91, 7.74, 27.42], [7.58, 7.8, 28.06], [0.44, 7.6, 30.71], [1.94, 4.43, 7.39], [1.95, 6.15, 8.52], [7.83, 5.85, 9.94], [1.95, 3.82, 9.99], [7.83, 3.91, 11.35], [1.96, 3.92, 12.73], [-0.0, 5.88, 12.73], [1.96, 5.88, 14.11], [0.0, 5.88, 15.5], [1.96, 3.92, 15.5], [-0.0, 3.92, 16.88], [1.96, 3.92, 18.27], [-0.0, 5.88, 18.27], [1.96, 5.88, 19.65], [-0.0, 5.88, 21.04], [1.96, 3.92, 21.04], [-0.0, 3.92, 22.42], [1.96, 3.93, 23.83], [0.03, 5.88, 23.82], [1.95, 5.86, 25.22], [0.06, 5.92, 26.65], [2.0, 3.92, 26.61], [0.08, 3.81, 28.02], [5.68, 5.27, 28.67], [5.86, 0.51, 7.39], [5.87, 2.24, 8.52], [3.91, 1.93, 9.94], [5.87, 7.74, 9.99], [3.92, 7.83, 11.35], [5.88, -0.0, 12.73], [3.92, 1.96, 12.73], [5.88, 1.96, 14.11], [3.92, 1.96, 15.5], [5.88, -0.0, 15.5], [3.92, -0.0, 16.88], [5.88, -0.0, 18.27], [3.92, 1.96, 18.27], [5.88, 1.96, 19.65], [3.92, 1.96, 21.04], [5.88, -0.0, 21.04], [3.92, -0.0, 22.42], [5.89, 7.82, 23.73], [3.91, 1.95, 23.81], [5.88, 1.9, 25.12], [3.86, 1.9, 26.61], [5.85, 7.8, 26.37], [3.91, 7.83, 28.16], [3.14, 3.02, 29.54], [5.86, 4.43, 7.39], [5.87, 6.15, 8.52], [3.91, 5.85, 9.94], [5.87, 3.82, 9.99], [3.92, 3.91, 11.35], [5.88, 3.92, 12.73], [3.92, 5.88, 12.73], [5.88, 5.88, 14.11], [3.92, 5.88, 15.5], [5.88, 3.92, 15.5], [3.92, 3.92, 16.88], [5.88, 3.92, 18.27], [3.92, 5.88, 18.27], [5.88, 5.88, 19.65], [3.92, 5.88, 21.04], [5.88, 3.92, 21.04], [3.92, 3.92, 22.42], [5.87, 3.92, 23.84], [3.92, 5.89, 23.84], [5.91, 5.86, 25.18], [3.86, 5.9, 26.59], [6.05, 3.78, 26.53], [4.07, 3.92, 27.76], [4.6, 4.79, 31.05], [6.85, 2.46, 48.61], [0.4, 4.18, 47.86], [1.89, 5.97, 48.26], [6.53, 1.36, 46.53], [4.31, 4.14, 45.82], [0.68, 4.14, 45.35], [2.57, 6.1, 45.85], [2.64, 2.36, 45.28], [0.84, 0.48, 45.6], [4.36, 0.38, 45.71], [6.24, 4.22, 44.27], [2.59, 2.05, 42.82], [2.57, 6.32, 43.19], [4.52, 0.23, 43.07], [0.62, 0.28, 43.06], [6.47, 6.34, 43.06], [6.42, 2.07, 43.06], [2.54, 4.24, 41.77], [0.42, 0.34, 40.48], [4.66, 0.31, 40.48], [6.46, 2.28, 40.48], [6.45, 6.2, 40.48], [4.66, 4.23, 40.47], [0.42, 4.26, 40.47], [2.54, 0.33, 39.19], [6.44, 6.04, 37.9], [6.47, 2.44, 37.9], [0.58, 4.24, 37.89], [4.49, 4.24, 37.9], [2.55, 2.44, 37.89], [2.52, 6.04, 37.89], [6.46, 0.33, 36.61], [4.31, 4.23, 35.33], [0.71, 4.24, 35.32], [2.5, 6.21, 35.27], [2.49, 2.32, 35.29], [0.74, 0.35, 35.34], [4.27, 0.35, 35.53], [6.4, 4.05, 33.98], [2.59, 2.12, 32.7], [2.63, 6.46, 32.73], [4.57, 0.37, 33.04], [0.59, 0.38, 32.7], [6.46, 6.36, 33.0], [6.44, 2.03, 32.6], [2.86, 4.09, 31.09], [5.74, 0.37, 29.6], [6.4, 5.87, 30.56], [0.42, 4.27, 30.3]], "relaxed_positions_A": [[1.94, 0.51, 7.39], [1.95, 2.24, 8.52], [7.83, 1.93, 9.94], [1.95, 7.74, 9.99], [7.83, 7.83, 11.35], [1.96, 0.0, 12.73], [0.0, 1.96, 12.73], [1.96, 1.96, 14.11], [0.0, 1.96, 15.5], [1.96, 0.0, 15.5], [0.0, 0.0, 16.88], [1.96, 0.0, 18.27], [0.0, 1.96, 18.27], [1.96, 1.96, 19.65], [0.0, 1.96, 21.04], [1.96, 0.0, 21.04], [0.0, 0.0, 22.42], [1.95, 0.01, 23.99], [0.02, 1.95, 23.87], [1.96, 1.94, 25.2], [0.05, 1.87, 26.81], [1.94, 7.72, 27.21], [7.64, 7.56, 28.1], [0.55, 8.01, 30.54], [1.94, 4.43, 7.39], [1.95, 6.15, 8.52], [7.83, 5.85, 9.94], [1.95, 3.82, 9.99], [7.83, 3.91, 11.35], [1.96, 3.92, 12.73], [0.0, 5.88, 12.73], [1.96, 5.88, 14.11], [0.0, 5.88, 15.5], [1.96, 3.92, 15.5], [0.0, 3.92, 16.88], [1.96, 3.92, 18.27], [0.0, 5.88, 18.27], [1.96, 5.88, 19.65], [0.0, 5.88, 21.04], [1.96, 3.92, 21.04], [0.0, 3.92, 22.42], [1.95, 3.89, 23.77], [0.03, 5.88, 23.77], [1.95, 5.83, 25.21], [0.06, 5.85, 26.53], [2.02, 3.82, 26.53], [0.15, 3.56, 28.1], [5.64, 5.22, 28.58], [5.86, 0.51, 7.39], [5.87, 2.24, 8.52], [3.91, 1.93, 9.94], [5.87, 7.74, 9.99], [3.92, 7.83, 11.35], [5.88, 0.0, 12.73], [3.92, 1.96, 12.73], [5.88, 1.96, 14.11], [3.92, 1.96, 15.5], [5.88, 0.0, 15.5], [3.92, 0.0, 16.88], [5.88, 0.0, 18.27], [3.92, 1.96, 18.27], [5.88, 1.96, 19.65], [3.92, 1.96, 21.04], [5.88, 0.0, 21.04], [3.92, 0.0, 22.42], [5.89, 7.82, 23.71], [3.91, 1.94, 23.77], [5.87, 1.87, 25.14], [3.87, 1.83, 26.55], [5.87, 7.76, 26.35], [3.88, 7.76, 28.1], [2.94, 3.06, 29.47], [5.86, 4.43, 7.39], [5.87, 6.15, 8.52], [3.91, 5.85, 9.94], [5.87, 3.82, 9.99], [3.92, 3.91, 11.35], [5.88, 3.92, 12.73], [3.92, 5.88, 12.73], [5.88, 5.88, 14.11], [3.92, 5.88, 15.5], [5.88, 3.92, 15.5], [3.92, 3.92, 16.88], [5.88, 3.92, 18.27], [3.92, 5.88, 18.27], [5.88, 5.88, 19.65], [3.92, 5.88, 21.04], [5.88, 3.92, 21.04], [3.92, 3.92, 22.42], [5.88, 3.93, 23.79], [3.89, 5.88, 23.81], [5.9, 5.81, 25.18], [3.87, 5.85, 26.54], [5.96, 3.73, 26.47], [4.05, 3.84, 27.75], [4.57, 4.69, 30.93], [6.85, 2.52, 48.53], [0.4, 4.24, 47.78], [1.89, 6.03, 48.18], [6.53, 1.42, 46.45], [4.31, 4.2, 45.75], [0.68, 4.2, 45.28], [2.57, 6.16, 45.77], [2.64, 2.42, 45.21], [0.84, 0.54, 45.52], [4.36, 0.44, 45.63], [6.24, 4.28, 44.19], [2.59, 2.11, 42.74], [2.57, 6.38, 43.12], [4.52, 0.29, 43.0], [0.62, 0.34, 42.98], [6.47, 6.41, 42.98], [6.42, 2.13, 42.99], [2.54, 4.3, 41.69], [0.42, 0.4, 40.4], [4.66, 0.37, 40.41], [6.46, 2.35, 40.4], [6.45, 6.26, 40.4], [4.65, 4.29, 40.39], [0.42, 4.32, 40.4], [2.54, 0.39, 39.11], [6.44, 6.1, 37.82], [6.47, 2.5, 37.83], [0.58, 4.3, 37.82], [4.49, 4.3, 37.82], [2.55, 2.5, 37.81], [2.52, 6.11, 37.81], [6.45, 0.39, 36.53], [4.3, 4.3, 35.24], [0.71, 4.3, 35.22], [2.5, 6.26, 35.18], [2.48, 2.37, 35.24], [0.73, 0.4, 35.21], [4.29, 0.4, 35.38], [6.4, 4.11, 33.93], [2.57, 2.21, 32.63], [2.63, 6.52, 32.59], [4.56, 0.47, 32.89], [0.61, 0.48, 32.59], [6.48, 6.41, 32.85], [6.44, 2.13, 32.48], [2.77, 4.15, 31.07], [5.69, 0.38, 29.51], [6.25, 5.86, 30.48], [0.69, 5.09, 29.76]], "largest_force_eV_per_A": 0.067}, "notes_on_the_results": {"warnings": ["The slab of HgF₂ carries a field, by which its levels are put 0.13 eV lower at the interface than in its middle. The values are less sure for that.", "HgF₂'s bare levels, and so the dipole, are those of its partly filled plane, and may be far from a real surface's. So may the line-up, where the crystals hardly bond.", "The slab of MgIn₂S₄ carries a field, by which its levels are put 0.22 eV higher at the interface than in its middle. The values are less sure for that.", "MgIn₂S₄'s bare levels, and so the dipole, are those of its partly filled plane, and may be far from a real surface's. So may the line-up, where the crystals hardly bond.", "In r²SCAN's narrower gaps the two crystals' bands overlap, so charge that passes between them may make the offsets too small.", "The joined cell has rearranged, moving an atom of F in HgF₂ by 2.4 Å, and another search could end elsewhere.", "The crystals have begun to react or mix, and the values include that. These atoms have lost at least half of their shortest bonds to their own crystal, and are bonded to the other: 1 F of HgF₂ (from Hg to In), 2 F of HgF₂ (from Hg to Mg) and 1 S of MgIn₂S₄ (from In to Hg)."]}, "run_times": ["structure search with the learned potential PET-MAD and D3 (145 atoms): 808 s on 16 vCPUs (Intel Xeon).", "r²SCAN+rVV10 potentials and edges of a bulk crystal in our DFT code, 2 runs (3 to 14 atoms): 5 to 9 s each on 16 vCPUs (AMD EPYC).", "HSE06 band edges of a bulk crystal in our DFT code, 2 runs (3 to 14 atoms): 7 to 21 s each on 16 vCPUs (AMD EPYC, Intel Xeon).", "r²SCAN+rVV10 relaxation of a slab in our DFT code, 3 runs (49 to 145 atoms): 52 to 552 s each on 16 vCPUs (AMD EPYC, Intel Xeon).", "r²SCAN+rVV10 single point of a slab in our DFT code, 3 runs (49 to 145 atoms): 62 to 352 s each on 16 vCPUs (AMD EPYC, Intel Xeon)."]}